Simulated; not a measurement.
{"property": "segregation of a dopant, solute or vacancy to a planar fault", "host": "SiC", "host_structure": "4H", "fault": "single Shockley stacking fault (3,1) on (0 0 0 1)", "guest": "interstitial Cu, at a charge of +1", "series": ["Interstitials at the single Shockley stacking fault (3,1) on (0 0 0 1) in 4H-SiC"], "definition": "A segregation energy is that of the cell with the guest at a site, less that with it at the reference, 12.9 Å from the fault's middle. A negative one means that the fault binds the guest. The fault's numbers are Zhdanov's, counted towards the Si face. The cell has a uniform background of opposite charge, and no free carriers. The record is for this charge alone, which needn't be the stable one. The fault is polar: in r²SCAN an electron's potential energy steps by −0.009 eV across it, as the height rises towards the cation face. So a positive guest lies 0.009 eV higher anywhere above the fault, until free carriers screen the step. Its energies are shifted to count from the crystal on the other side, with the repeated cell's own field taken out. Every method takes r²SCAN's step, so they agree more than they otherwise would. ", "method": "r²SCAN in VASP 6.6.1, with plane waves and PAW, in a fixed periodic cell of 288 sites, in which the faults lie 30 Å apart and the guest 10.7 Å from its images. The learned potential PET-MAD, which knows no charge, relaxed 35 starts, in the empty spheres and bonds near the fault and far from it. r²SCAN relaxed every atom from 26 starts, among them the potential's lowest forms, shaken and without symmetry. It took the PAW files C, Si and Cu, and our own optimiser moved the atoms. Any Bader charges are critic2's, on VASP's grid, and any moments are within the PAW spheres. The plane waves had a cutoff of 500 eV, with Gaussian smearing of 0.01 eV, and energies are taken to zero width. The k-mesh was 2×2×1, shifted off Γ. Each final structure was run with and without spin, unless it had closed shells and a gap of over 0.4 eV, and the lower state kept. HSE06 and PBEsol repeated the main sites as single points on r²SCAN's structures, at 500 and 500 eV. The structures were scaled by 1.001 for PBEsol, which brings the pure host to that functional's own volume. HSE06 began from r²SCAN's spin, at the one k-point (¼, ¼, ¼) and with a coarser grid for the orbitals, and its energies add r²SCAN's change from those to its own mesh and grid. There is no spin–orbit coupling, and no vibration or temperature. Neighbours are listed out to 2.30 Å, or to 1.22 times the nearest one's distance if that is more. The clean fault's and the perfect crystal's values are from smaller cells, with their own meshes and cutoffs. VASP's warning BRMIX is harmless where it comes from starting a charged cell with neutral atoms' densities.", "known_errors": "No segregation energy has been checked against a measurement. Wider or longer cells moved ten guests' energies by 0.003 eV (3%) on average, and at most by 0.019. A search with about three times the starts, and harder shakes, changed one of 32 cases drawn at random by over 0.01 eV: an interstitial H, by 0.08. None of those guests had a lone pair. Any checks and tests that are quoted were made in another program, our DFT code, on like cells. On 33 cases in semiconductors, the two programs' segregation energies differed on average by 0.005 eV (2%) in r²SCAN and 0.004 (2%) in HSE06, and at most by 0.04 of 1.5 eV.", "segregation_energy_on_the_lowest_site_found_near_the_fault's_middle_eV": {"r2SCAN": 0.014, "HSE06": 0.014, "PBEsol": 0.01}, "agreement": "A method is within 0.01 of zero, so the sign is unsure. They span 0.004, or 32% of their mean size.", "sites": [{"height_ang": 0.29, "segregation_energy_eV": {"r2SCAN": 0.045}, "r2SCAN": {"neighbours_ang": "4 C at 1.966, 3 Si at 2.295, 3 Si at 2.307", "bader_charge_e": 0.3, "gap_on_a_mesh_that_misses_the_band_edges_eV": 2.37}}, {"height_ang": -0.29, "segregation_energy_eV": {"r2SCAN": 1.631}, "r2SCAN": {"neighbours_ang": "1 Si at 2.073, 3 Si at 2.088, 3 C at 2.197, 3 C at 2.233", "bader_charge_e": 0.2, "gap_on_a_mesh_that_misses_the_band_edges_eV": 2.25}}, {"height_ang": -2.2, "segregation_energy_eV": {"r2SCAN": 0.014, "HSE06": 0.014, "PBEsol": 0.01}, "r2SCAN": {"neighbours_ang": "3 C at 1.963, 1 C at 1.975, 3 Si at 2.294, 3 Si at 2.304", "bader_charge_e": 0.3, "gap_on_a_mesh_that_misses_the_band_edges_eV": 2.37}}, {"height_ang": -2.79, "segregation_energy_eV": {"r2SCAN": 1.641}, "r2SCAN": {"neighbours_ang": "1 Si at 2.064, 3 Si at 2.089, 3 C at 2.193, 3 C at 2.238", "bader_charge_e": 0.2, "gap_on_a_mesh_that_misses_the_band_edges_eV": 2.32}}, {"height_ang": 2.86, "segregation_energy_eV": {"r2SCAN": 0.379}, "r2SCAN": {"neighbours_ang": "3 C at 1.954, 3 Si at 2.288, 3 Si at 2.302", "bader_charge_e": 0.3, "gap_on_a_mesh_that_misses_the_band_edges_eV": 2.25}}, {"height_ang": -4.7, "segregation_energy_eV": {"r2SCAN": 0.324}, "r2SCAN": {"neighbours_ang": "3 C at 1.955, 3 Si at 2.288, 3 Si at 2.300", "bader_charge_e": 0.3, "gap_on_a_mesh_that_misses_the_band_edges_eV": 2.37}}, {"height_ang": -12.27, "segregation_energy_eV": {"r2SCAN": 0.001}, "r2SCAN": {"neighbours_ang": "3 C at 1.963, 1 C at 1.972, 5 Si at 2.300, 1 Si at 2.304", "bader_charge_e": 0.3, "gap_on_a_mesh_that_misses_the_band_edges_eV": 2.69}}, {"height_ang": 12.32, "segregation_energy_eV": {"r2SCAN": 1.621}, "r2SCAN": {"neighbours_ang": "1 Si at 2.064, 3 Si at 2.090, 3 C at 2.188, 3 C at 2.242", "bader_charge_e": 0.2, "gap_on_a_mesh_that_misses_the_band_edges_eV": 2.67}}, {"height_ang": -12.86, "segregation_energy_eV": {"r2SCAN": 1.612}, "r2SCAN": {"neighbours_ang": "1 Si at 2.066, 3 Si at 2.090, 3 C at 2.190, 3 C at 2.240", "bader_charge_e": 0.2, "gap_on_a_mesh_that_misses_the_band_edges_eV": 2.65}}, {"height_ang": 12.91, "role": "the reference", "stands_at_eV": 0.009, "r2SCAN": {"neighbours_ang": "3 C at 1.963, 1 C at 1.973, 3 Si at 2.297, 3 Si at 2.303", "bader_charge_e": 0.3, "gap_on_a_mesh_that_misses_the_band_edges_eV": 2.73}}, {"height_ang": -14.77, "segregation_energy_eV": {"r2SCAN": 0.321}, "r2SCAN": {"neighbours_ang": "3 C at 1.956, 3 Si at 2.290, 3 Si at 2.298", "bader_charge_e": 0.3, "gap_on_a_mesh_that_misses_the_band_edges_eV": 2.52}}], "clean_fault_r2SCAN": {"energy_mJ_per_m2": 15.1, "expansion_along_the_normal_ang": 0.001, "volume_for_each_site_ang3": 10.32}, "perfect_crystal_r2SCAN": {"space_group": "P6_3mc (186)", "unstrained_cell_to_which_the_indices_refer": {"a_ang": 3.076, "b_ang": 3.076, "c_ang": 10.071, "alpha": 90.0, "beta": 90.0, "gamma": 120.0}, "bulk_modulus_at_fixed_shape_and_sites_GPa": 228, "unstrained_gap_on_its_own_denser_mesh_eV": 2.61}, "structures_r2SCAN": {"about": "The atoms are those nearest the guest, in Å from it, with z along the fault's normal.", "cell_ang": [[9.228, -5.328, 0.0], [0.0, 10.655, 0.0], [-1.538, -0.888, 30.214]], "at_a_height_of_-2.2_ang": ["Cu 0.000 0.000 0.000", "C 0.000 -1.851 0.648", "C 1.604 0.927 0.647", "C -1.604 0.928 0.648", "C -0.001 0.001 -1.975", "Si -1.623 -0.936 1.323", "Si 1.624 -0.936 1.323", "Si 0.001 1.876 1.323", "Si 1.619 0.936 -1.346", "Si -0.001 -1.870 -1.346", "Si -1.621 0.936 -1.346"], "at_the_reference": ["Cu 0.000 0.000 0.000", "C -1.602 -0.927 0.650", "C 0.003 1.852 0.650", "C 1.606 -0.925 0.650", "C 0.002 0.000 -1.973", "Si -1.620 0.937 1.331", "Si 0.002 -1.872 1.331", "Si 1.624 0.937 1.330", "Si -1.618 -0.936 -1.344", "Si 0.002 1.870 -1.344", "Si 1.621 -0.935 -1.344"]}, "run_times": ["r²SCAN relaxation of the perfect crystal, in VASP (8 atoms): 614 s on 16 vCPUs (AMD EPYC).", "r²SCAN relaxation of a fault, with single points of it and of the perfect crystal, in VASP, 2 runs (24 to 40 atoms): 473 to 1,213 s each on 32 vCPUs (AMD EPYC).", "a search of a guest's sites and forms on the learned potential PET-MAD (288 atoms): 370 s on 16 vCPUs (AMD EPYC).", "r²SCAN runs of the wide cell without a guest, in VASP, 2 runs (288 atoms): 914 to 6,084 s each on 32 vCPUs (AMD EPYC).", "r²SCAN relaxation and single point of a guest at one site, in VASP, 26 runs (289 atoms): 3,985 to 11,133 s each on 32 vCPUs (AMD EPYC, Intel Xeon).", "HSE06 single points on r²SCAN's structures, in VASP, 2 runs (289 atoms): 2,730 to 3,061 s each on 32 vCPUs (AMD EPYC).", "PBEsol search for the perfect crystal's volume, in VASP (8 atoms): 41 s on 16 vCPUs (AMD EPYC).", "PBEsol single points on r²SCAN's structures, in VASP, 2 runs (289 atoms): 704 to 828 s each on 32 vCPUs (AMD EPYC)."]}